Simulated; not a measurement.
{"series": "On oxides, SiCl₄ converts the oxide: a metal atom leaves with Cl ligands, and the rest of the reagent stays", "what_changes": "the surface", "about": "These values are gathered from the members' own records, and the series may have further members that aren't given here. A pair of members is compared in the methods that have both. The methods disagree on it if two put it in opposite orders, each by more than any stated margin, and it's otherwise too close to tell if one is within that margin. Signs are counted likewise. A percentage is null where the mean size is within the margin. Agreement between methods doesn't show that they're right.", "quantities": [{"quantity": "the energy of the conversion, in eV", "methods_and_checks": ["A model of a step in thermal atomic layer etching. Materials and reagents are varied systematically, so this pair needn't be a known or workable etch. Each value is the energy of its equation's right side less the left, so a large positive one is a very unfavourable step. What isn't in square brackets is a gas. Each gas is the one written molecule, though some would condense or form dimers, as those of Al and Ga do strongly. A conversion counts from the free reagent and the bare surface, so it includes the binding of all that stays. The merely adsorbed reagent may lie far lower, so a negative value doesn't show that the oxide is etched. Plane-wave PAW DFT, with no zero-point terms. Learned potentials proposed the structures, r²SCAN+rVV10 converged them, and any other method is a single point on those. RPBE has no dispersion term, so can put a state that dispersion binds, as it does a large adsorbed molecule, far too high. This sort of step hasn't been checked against measurements on surfaces. With two or more ligands on the atom, one search alone can miss a far lower form. "], "members": [{"member": "bare CaO(100)", "note": "[surface] + SiCl₄ → [converted surface, 2 Cl] + CaCl₂.", "r²SCAN+rVV10": -2.79, "HSE06-D3(BJ)": -3.01, "rev-vdW-DF2": -2.37, "RPBE": -2.53, "ωB97M-V": -2.97}, {"member": "bare CoO(100)", "note": "[surface] + SiCl₄ → [converted surface, 2 Cl] + CoCl₂. HSE06-D3(BJ) and rev-vdW-DF2 are less sure here.", "r²SCAN+rVV10": -1.31, "HSE06-D3(BJ)": -1.47, "rev-vdW-DF2": -2.0, "RPBE": -1.59}, {"member": "bare Cr₂O₃(01-12)", "note": "[surface] + SiCl₄ → [converted surface, 1 Cl] + CrCl₃.", "r²SCAN+rVV10": 0.43, "HSE06-D3(BJ)": 0.16, "rev-vdW-DF2": 0.37, "RPBE": 0.32, "ωB97M-V": 0.21}, {"member": "bare CuO(111)", "note": "[surface] + SiCl₄ → [converted surface, 2 Cl] + CuCl₂. In r²SCAN+rVV10 another spin of the surface lies within 0.3 eV, which the other methods didn't calculate and may prefer. In the converted surface, 1 of the surface's own O has changed site. That state's energy includes this, on which the methods can differ much. RPBE and rev-vdW-DF2 are less sure here. Its own record lists a doubt.", "r²SCAN+rVV10": -2.12, "HSE06-D3(BJ)": -1.85, "rev-vdW-DF2": -1.66, "RPBE": -1.37}, {"member": "bare Cu₂O(111)", "note": "[surface] + SiCl₄ → [converted surface, 3 Cl] + CuCl. In the converted surface, 2 of the surface's own O have changed site. That state's energy includes this, on which the methods can differ much. Its own record lists a doubt.", "r²SCAN+rVV10": -2.78, "HSE06-D3(BJ)": -3.84, "rev-vdW-DF2": -2.71, "RPBE": -2.41}, {"member": "bare MgO(100)", "note": "[surface] + SiCl₄ → [converted surface, 2 Cl] + MgCl₂.", "r²SCAN+rVV10": -0.3, "HSE06-D3(BJ)": -0.49, "rev-vdW-DF2": -0.25, "RPBE": -0.05, "ωB97M-V": -0.52}, {"member": "bare MnO(100)", "note": "[surface] + SiCl₄ → [converted surface, 2 Cl] + MnCl₂. HSE06-D3(BJ) is less sure here.", "r²SCAN+rVV10": -1.89, "HSE06-D3(BJ)": -2.17, "rev-vdW-DF2": -2.06, "RPBE": -1.8, "ωB97M-V": -1.56}, {"member": "bare NiO(100)", "note": "[surface] + SiCl₄ → [converted surface, 2 Cl] + NiCl₂. HSE06-D3(BJ) is less sure here.", "r²SCAN+rVV10": -0.43, "HSE06-D3(BJ)": -0.82, "rev-vdW-DF2": -0.79, "RPBE": -0.57, "ωB97M-V": -0.71}, {"member": "bare amorphous Al₂O₃", "note": "[surface] + SiCl₄ → [converted surface, 1 Cl] + AlCl₃. Its own record lists a doubt.", "r²SCAN+rVV10": -1.37, "HSE06-D3(BJ)": -1.4, "rev-vdW-DF2": -1.26, "RPBE": -1.22, "ωB97M-V": -1.41}, {"member": "bare amorphous HfO₂", "note": "[surface] + SiCl₄ → [converted surface] + HfCl₄. Its own record lists a doubt.", "r²SCAN+rVV10": -0.12, "HSE06-D3(BJ)": -0.2, "rev-vdW-DF2": -0.12, "RPBE": -0.45, "ωB97M-V": 0.03}, {"member": "bare anatase TiO₂(101)", "note": "[surface] + SiCl₄ → [converted surface] + TiCl₄.", "r²SCAN+rVV10": 0.0, "HSE06-D3(BJ)": 0.21, "rev-vdW-DF2": -0.07, "RPBE": -0.11, "ωB97M-V": 0.15}, {"member": "bare bixbyite In₂O₃(111)", "note": "[surface] + SiCl₄ → [converted surface, 1 Cl] + InCl₃.", "r²SCAN+rVV10": -1.85, "HSE06-D3(BJ)": -1.97, "rev-vdW-DF2": -1.85, "RPBE": -1.76, "ωB97M-V": -2.1}, {"member": "bare bixbyite Sc₂O₃(111)", "note": "[surface] + SiCl₄ → [converted surface, 1 Cl] + ScCl₃.", "r²SCAN+rVV10": -1.1, "HSE06-D3(BJ)": -1.03, "rev-vdW-DF2": -0.92, "RPBE": -0.86, "ωB97M-V": -1.22}, {"member": "bare bixbyite Y₂O₃(111)", "note": "[surface] + SiCl₄ → [converted surface, 1 Cl] + YCl₃.", "r²SCAN+rVV10": -1.9, "HSE06-D3(BJ)": -1.82, "rev-vdW-DF2": -1.63, "RPBE": -1.69, "ωB97M-V": -2.05}, {"member": "bare hexagonal La₂O₃(0001)", "note": "[surface] + SiCl₄ → [converted surface, 1 Cl] + LaCl₃. In the converted surface, 1 of the surface's own O has changed site. That state's energy includes this, on which the methods can differ much.", "r²SCAN+rVV10": -1.33, "HSE06-D3(BJ)": -1.34, "rev-vdW-DF2": -1.03, "RPBE": -1.4, "ωB97M-V": -1.28}, {"member": "bare monoclinic HfO₂(-111)", "note": "[surface] + SiCl₄ → [converted surface] + HfCl₄.", "r²SCAN+rVV10": 1.17, "HSE06-D3(BJ)": 1.22, "rev-vdW-DF2": 1.01, "RPBE": 0.53, "ωB97M-V": 1.24}, {"member": "bare monoclinic ZrO₂(-111)", "note": "[surface] + SiCl₄ → [converted surface] + ZrCl₄.", "r²SCAN+rVV10": 0.94, "HSE06-D3(BJ)": 1.12, "rev-vdW-DF2": 0.85, "RPBE": 0.36, "ωB97M-V": 1.1}, {"member": "bare rutile GeO₂(110)", "note": "[surface] + SiCl₄ → [converted surface] + GeCl₄. Its own record lists a doubt.", "r²SCAN+rVV10": -1.09, "HSE06-D3(BJ)": -1.12, "rev-vdW-DF2": -1.29, "RPBE": -1.31, "ωB97M-V": -1.15}, {"member": "bare rutile SnO₂(110)", "note": "[surface] + SiCl₄ → [converted surface] + SnCl₄. Its own record lists a doubt.", "r²SCAN+rVV10": -0.42, "HSE06-D3(BJ)": -0.35, "rev-vdW-DF2": -0.88, "RPBE": -1.1, "ωB97M-V": -0.43}, {"member": "bare rutile TiO₂(110)", "note": "[surface] + SiCl₄ → [converted surface] + TiCl₄. Its own record lists a doubt.", "r²SCAN+rVV10": -0.17, "HSE06-D3(BJ)": 0.1, "rev-vdW-DF2": -0.3, "RPBE": -0.36, "ωB97M-V": -0.02}, {"member": "bare wurtzite ZnO(10-10)", "note": "[surface] + SiCl₄ → [converted surface, 2 Cl] + ZnCl₂.", "r²SCAN+rVV10": -2.96, "HSE06-D3(BJ)": -3.2, "rev-vdW-DF2": -2.88, "RPBE": -2.72, "ωB97M-V": -3.31}, {"member": "bare α-Al₂O₃(0001)", "note": "[surface] + SiCl₄ → [converted surface, 1 Cl] + AlCl₃.", "r²SCAN+rVV10": -1.77, "HSE06-D3(BJ)": -1.77, "rev-vdW-DF2": -1.7, "RPBE": -1.67, "ωB97M-V": -1.83}, {"member": "bare α-Fe₂O₃(01-12)", "note": "[surface] + SiCl₄ → [converted surface, 1 Cl] + FeCl₃. By a learned potential, the surface with 1 Si in place of its Fe atom, and 1 Cl adsorbed is metastable by about 0.5 eV. HSE06-D3(BJ) is less sure here.", "r²SCAN+rVV10": -0.66, "HSE06-D3(BJ)": -1.21, "rev-vdW-DF2": -0.25, "RPBE": -0.43, "ωB97M-V": -1.0}, {"member": "bare β-Ga₂O₃(010)", "note": "[surface] + SiCl₄ → [converted surface, 1 Cl] + GaCl₃. In the converted surface, 2 of the surface's own O have changed site. That state's energy includes this, on which the methods can differ much. The whole face can rebuild to a lower form.", "r²SCAN+rVV10": -3.12, "HSE06-D3(BJ)": -3.34, "rev-vdW-DF2": -2.87, "RPBE": -2.72, "ωB97M-V": -3.28}], "agreement": {"margin": 0.03, "all methods but RPBE": {"on_each_member's_sign": {"agree": 21, "disagree": 2, "too_close_to_tell": 1}, "on_each_pair's_order": {"agree": 243, "disagree": 27, "too_close_to_tell": 6}}, "all methods": {"on_each_member's_sign": {"agree": 21, "disagree": 2, "too_close_to_tell": 1}, "on_each_pair's_order": {"agree": 237, "disagree": 34, "too_close_to_tell": 5}}, "HSE06-D3(BJ) against r²SCAN+rVV10": {"on_each_member's_sign": {"agree": 22, "disagree": 1, "too_close_to_tell": 1}, "on_each_pair's_order": {"agree": 259, "disagree": 11, "too_close_to_tell": 6}, "mean_difference": -0.11, "mean_absolute_difference_as_percent_of_the_mean_size": 15.8, "mean_absolute_difference_in_changes_between_members_as_percent_of_their_mean_size": 21.9}, "rev-vdW-DF2 against r²SCAN+rVV10": {"on_each_member's_sign": {"agree": 23, "disagree": 0, "too_close_to_tell": 1}, "on_each_pair's_order": {"agree": 252, "disagree": 15, "too_close_to_tell": 9}, "mean_difference": 0.0117, "mean_absolute_difference_as_percent_of_the_mean_size": 15.8, "mean_absolute_difference_in_changes_between_members_as_percent_of_their_mean_size": 22.6}, "ωB97M-V against r²SCAN+rVV10": {"on_each_member's_sign": {"agree": 18, "disagree": 0, "too_close_to_tell": 3}, "on_each_pair's_order": {"agree": 202, "disagree": 4, "too_close_to_tell": 4}, "mean_difference": -0.0657, "mean_absolute_difference_as_percent_of_the_mean_size": 13.6, "mean_absolute_difference_in_changes_between_members_as_percent_of_their_mean_size": 15.5}, "RPBE against r²SCAN+rVV10": {"on_each_member's_sign": {"agree": 23, "disagree": 0, "too_close_to_tell": 1}, "on_each_pair's_order": {"agree": 251, "disagree": 16, "too_close_to_tell": 9}, "mean_difference": 0.00125, "mean_absolute_difference_as_percent_of_the_mean_size": 21.0, "mean_absolute_difference_in_changes_between_members_as_percent_of_their_mean_size": 28.2}}}]}